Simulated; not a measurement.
{"formula": "Cs4PoO4", "space_group": "P-1", "property": "Bader charges", "method": {"name": "r²SCAN+rVV10, with Bader's analysis of the density", "program": "our DFT code", "known_error": "In our tests on over 100 crystals, our DFT code's and VASP's mean charges of an element differed by 0.01 e in the median, and by about 0.3 e at most, in perchlorates, where our DFT code's match a calculation with all the electrons."}, "notes": ["Sites are numbered by element in the order of the structure's list, and are given only where an element's atoms differ by 0.05 e or more.", "A Bader charge is not an oxidation state: in a salt it's usually smaller, and in an alloy it also counts how the atoms share the space.", "Our own script averages the atoms' charges, and gives any maximum of the density on a bond between two like atoms of a non-metal or metalloid to those atoms.", "The values leave out spin–orbit coupling.", "The remaining notes are on the crystal's structure and ground state.", "Nearly all the compounds of Po from which the hull is built are copies of like elements' compounds, so a missing competing phase is likelier than usual."], "caution": "The crystal's structure or ground state is in some doubt; see the notes after the results.", "structure": {"cell": {"a": 7.279, "b": 7.276, "c": 10.476, "alpha": 74.53, "beta": 71.29, "gamma": 63.75}, "sites": [["Cs", "2i", 0.0226, 0.2139, 0.0467], ["Cs", "2i", 0.0773, 0.2546, 0.666], ["Cs", "2i", 0.2526, 0.7242, 0.5532], ["Cs", "2i", 0.4769, 0.6703, 0.1283], ["Po", "2i", 0.3634, 0.184, 0.2789], ["O", "2i", 0.1705, 0.0166, 0.2968], ["O", "2i", 0.2027, 0.4187, 0.1518], ["O", "2i", 0.3194, 0.4049, 0.398], ["O", "2i", 0.352, 0.89, 0.8688]], "relaxed_in": "r²SCAN+rVV10", "starting_structure": "a guess, made by putting other elements into another crystal's structure, with its cell estimated from like compounds, by learned potentials and a fit to DFT's volumes"}, "values": {"mean_charges_e": {"Cs": 0.8, "Po": 2.02, "O": -1.31}, "charges_of_unlike_sites_e": {"O1": -1.34, "O2": -1.26, "O3": -1.33, "O4": -1.31}, "mean_basin_volumes_Å3": {"Cs": 34.5, "Po": 23.5, "O": 17.9}}, "ground_state": {"method": "r²SCAN+rVV10", "program": "our DFT code", "energy_above_hull_meV_per_atom": 0, "magnetic_order": "none"}, "notes_on_the_results": {"notes": ["The remaining notes are on the crystal's structure and ground state.", "Spin–orbit coupling narrows the gap in r²SCAN+rVV10 little, if at all. In our tests on such compounds of Pb, Bi or Po, that gap was typically 20 to 30% narrower than HSE06's, which may itself be too wide."]}, "run_times": {"this_property": ["Our DFT code, r²SCAN+rVV10 single point with Bader charges (18 atoms, 90 k-points): 32 s on 16 vCPUs (Intel Xeon)."]}}